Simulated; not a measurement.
{"series": "Wet etching by water, helped by H₃PO₄, with 3 further water molecules: A bond on an edge of a ten-atom cage cut from silicon and capped with H, as on a (100) face", "what_changes": "the centre's groups", "about": "These values are gathered from the members' own records, and the series may have further members that aren't given here. A pair of members is compared in the methods that have both. The methods disagree on it if two put it in opposite orders, each by more than any stated margin, and it's otherwise too close to tell if one is within that margin. Signs are counted likewise. A percentage is null where the mean size is within the margin. Agreement between methods doesn't show that they're right.", "quantities": [{"quantity": "the free-energy barrier at 25 °C, in kJ/mol, as the largest rise from the separate reactants, their complex or an intermediate", "methods_and_checks": ["Each cluster is a free molecule, whose name gives the bond that breaks after a dash, or as atoms 1 and 2 of its SMILES, and one step's rate isn't a film's etch rate. The functionals' values are def2-TZVPD single points by PySCF 2.15.1, in SMD water unless another continuum is named, on B3LYP-D4's structures, which a learned potential proposed, and with B3LYP-D4's vibrations. Any CCSD(T) is Psi4 1.11's DLPNO, with MP2's correction to the basis limit and ωB97M-V's solvation. The separate reactants are the cluster alone, and the etchant with its waters, each at 1 mol/L but for water, which is pure. Every method's barrier is along the path whose top is the lowest found by ωB97M-V, though it may start from a minimum beside that path, and every method's highest free energy is on that same path, which needn't be the lowest by the other methods. These calculations missed their check against measurements. ωB97M-V's barriers are 13 kJ/mol (17%) off on average for molecules in water, and order 49 of 53 clearly different pairs rightly, but its differences are about as far off as the measured ones are large. Against films' etch rates it's 27 kJ/mol (30%) off for Si, Ge and their compounds, and 44 (54%) too low for metals' oxides. It orders only 24 of 35 clear pairs of films rightly, and wrongly makes nitride faster than silica in dilute HF, and Ge slower than Si in H₂O₂.", "Water's own path also runs in such a bath, so a barrier above water's doesn't mean that this etchant slows the step."], "members": [{"member": "SiH₂–Si on an edge of a ten-atom cage cut from silicon and capped with H, as on a (100) face", "note": "Direct.", "ωB97M-V": 128.3, "PBE0-D3(BJ)": 125.0, "r²SCAN-D4": 125.7, "LC-ωPBE-D3(BJ)": 139.9, "ωB97M-V in C-PCM": 146.3}, {"member": "SiH(OH)–Si on an edge of a ten-atom cage cut from silicon and capped with H, as on a (100) face", "note": "Associative.", "ωB97M-V": 93.6, "PBE0-D3(BJ)": 94.3, "r²SCAN-D4": 92.8, "LC-ωPBE-D3(BJ)": 111.8, "ωB97M-V in C-PCM": 106.0}, {"member": "SiHF–Si on an edge of a ten-atom cage cut from silicon and capped with H, as on a (100) face", "note": "Associative.", "ωB97M-V": 90.7, "PBE0-D3(BJ)": 85.3, "r²SCAN-D4": 81.2, "LC-ωPBE-D3(BJ)": 102.3, "ωB97M-V in C-PCM": 107.3}, {"member": "Si(OH)₂–Si on an edge of a ten-atom cage cut from silicon and capped with H, as on a (100) face", "note": "Associative.", "ωB97M-V": 86.2, "PBE0-D3(BJ)": 79.8, "r²SCAN-D4": 76.3, "LC-ωPBE-D3(BJ)": 99.0, "ωB97M-V in C-PCM": 92.5}, {"member": "Si(OH)F–Si on an edge of a ten-atom cage cut from silicon and capped with H, as on a (100) face", "note": "Associative.", "ωB97M-V": 83.9, "PBE0-D3(BJ)": 85.4, "r²SCAN-D4": 80.5, "LC-ωPBE-D3(BJ)": 102.9, "ωB97M-V in C-PCM": 102.0}, {"member": "SiF₂–Si on an edge of a ten-atom cage cut from silicon and capped with H, as on a (100) face", "note": "Associative.", "ωB97M-V": 78.7, "PBE0-D3(BJ)": 80.5, "r²SCAN-D4": 78.8, "LC-ωPBE-D3(BJ)": 94.2, "ωB97M-V in C-PCM": 98.2}], "agreement": {"margin": 4.0, "all methods": {"on_each_member's_sign": {"agree": 6, "disagree": 0}, "on_each_pair's_order": {"agree": 7, "disagree": 1, "too_close_to_tell": 7}}, "PBE0-D3(BJ) against ωB97M-V": {"on_each_member's_sign": {"agree": 6, "disagree": 0}, "on_each_pair's_order": {"agree": 11, "disagree": 0, "too_close_to_tell": 4}, "mean_difference": -1.85, "mean_absolute_difference_as_percent_of_the_mean_size": 3.4, "mean_absolute_difference_in_changes_between_members_as_percent_of_their_mean_size": 23.3}, "r²SCAN-D4 against ωB97M-V": {"on_each_member's_sign": {"agree": 6, "disagree": 0}, "on_each_pair's_order": {"agree": 9, "disagree": 0, "too_close_to_tell": 6}, "mean_difference": -4.35, "mean_absolute_difference_as_percent_of_the_mean_size": 4.7, "mean_absolute_difference_in_changes_between_members_as_percent_of_their_mean_size": 27.3}, "LC-ωPBE-D3(BJ) against ωB97M-V": {"on_each_member's_sign": {"agree": 6, "disagree": 0}, "on_each_pair's_order": {"agree": 11, "disagree": 0, "too_close_to_tell": 4}, "mean_difference": 14.8, "mean_absolute_difference_as_percent_of_the_mean_size": 15.8, "mean_absolute_difference_in_changes_between_members_as_percent_of_their_mean_size": 21.1}, "ωB97M-V in C-PCM against ωB97M-V": {"on_each_member's_sign": {"agree": 6, "disagree": 0}, "on_each_pair's_order": {"agree": 10, "disagree": 1, "too_close_to_tell": 4}, "mean_difference": 15.1, "mean_absolute_difference_as_percent_of_the_mean_size": 16.2, "mean_absolute_difference_in_changes_between_members_as_percent_of_their_mean_size": 30.0}}}, {"quantity": "the path's highest free energy above the separate reactants at 25 °C, in kJ/mol", "methods_and_checks": ["Each cluster is a free molecule, whose name gives the bond that breaks after a dash, or as atoms 1 and 2 of its SMILES, and one step's rate isn't a film's etch rate. The functionals' values are def2-TZVPD single points by PySCF 2.15.1, in SMD water unless another continuum is named, on B3LYP-D4's structures, which a learned potential proposed, and with B3LYP-D4's vibrations. Any CCSD(T) is Psi4 1.11's DLPNO, with MP2's correction to the basis limit and ωB97M-V's solvation. The separate reactants are the cluster alone, and the etchant with its waters, each at 1 mol/L but for water, which is pure. Every method's barrier is along the path whose top is the lowest found by ωB97M-V, though it may start from a minimum beside that path, and every method's highest free energy is on that same path, which needn't be the lowest by the other methods. These calculations missed their check against measurements. ωB97M-V's barriers are 13 kJ/mol (17%) off on average for molecules in water, and order 49 of 53 clearly different pairs rightly, but its differences are about as far off as the measured ones are large. Against films' etch rates it's 27 kJ/mol (30%) off for Si, Ge and their compounds, and 44 (54%) too low for metals' oxides. It orders only 24 of 35 clear pairs of films rightly, and wrongly makes nitride faster than silica in dilute HF, and Ge slower than Si in H₂O₂.", "Water's own path also runs in such a bath, so a barrier above water's doesn't mean that this etchant slows the step."], "members": [{"member": "SiH₂–Si on an edge of a ten-atom cage cut from silicon and capped with H, as on a (100) face", "ωB97M-V": 128.3, "PBE0-D3(BJ)": 125.0, "r²SCAN-D4": 125.7, "LC-ωPBE-D3(BJ)": 139.9, "ωB97M-V in C-PCM": 146.3}, {"member": "SiH(OH)–Si on an edge of a ten-atom cage cut from silicon and capped with H, as on a (100) face", "ωB97M-V": 93.6, "PBE0-D3(BJ)": 94.3, "r²SCAN-D4": 92.8, "LC-ωPBE-D3(BJ)": 111.8, "ωB97M-V in C-PCM": 106.0}, {"member": "SiHF–Si on an edge of a ten-atom cage cut from silicon and capped with H, as on a (100) face", "ωB97M-V": 90.7, "PBE0-D3(BJ)": 85.3, "r²SCAN-D4": 81.2, "LC-ωPBE-D3(BJ)": 102.3, "ωB97M-V in C-PCM": 107.3}, {"member": "Si(OH)₂–Si on an edge of a ten-atom cage cut from silicon and capped with H, as on a (100) face", "ωB97M-V": 86.2, "PBE0-D3(BJ)": 79.8, "r²SCAN-D4": 76.3, "LC-ωPBE-D3(BJ)": 99.0, "ωB97M-V in C-PCM": 92.5}, {"member": "Si(OH)F–Si on an edge of a ten-atom cage cut from silicon and capped with H, as on a (100) face", "ωB97M-V": 83.9, "PBE0-D3(BJ)": 85.4, "r²SCAN-D4": 80.5, "LC-ωPBE-D3(BJ)": 102.9, "ωB97M-V in C-PCM": 102.0}, {"member": "SiF₂–Si on an edge of a ten-atom cage cut from silicon and capped with H, as on a (100) face", "ωB97M-V": 78.7, "PBE0-D3(BJ)": 80.5, "r²SCAN-D4": 78.8, "LC-ωPBE-D3(BJ)": 94.2, "ωB97M-V in C-PCM": 98.2}], "agreement": {"margin": 4.0, "all methods": {"on_each_member's_sign": {"agree": 6, "disagree": 0}, "on_each_pair's_order": {"agree": 7, "disagree": 1, "too_close_to_tell": 7}}, "PBE0-D3(BJ) against ωB97M-V": {"on_each_member's_sign": {"agree": 6, "disagree": 0}, "on_each_pair's_order": {"agree": 11, "disagree": 0, "too_close_to_tell": 4}, "mean_difference": -1.85, "mean_absolute_difference_as_percent_of_the_mean_size": 3.4, "mean_absolute_difference_in_changes_between_members_as_percent_of_their_mean_size": 23.3}, "r²SCAN-D4 against ωB97M-V": {"on_each_member's_sign": {"agree": 6, "disagree": 0}, "on_each_pair's_order": {"agree": 9, "disagree": 0, "too_close_to_tell": 6}, "mean_difference": -4.35, "mean_absolute_difference_as_percent_of_the_mean_size": 4.7, "mean_absolute_difference_in_changes_between_members_as_percent_of_their_mean_size": 27.3}, "LC-ωPBE-D3(BJ) against ωB97M-V": {"on_each_member's_sign": {"agree": 6, "disagree": 0}, "on_each_pair's_order": {"agree": 11, "disagree": 0, "too_close_to_tell": 4}, "mean_difference": 14.8, "mean_absolute_difference_as_percent_of_the_mean_size": 15.8, "mean_absolute_difference_in_changes_between_members_as_percent_of_their_mean_size": 21.1}, "ωB97M-V in C-PCM against ωB97M-V": {"on_each_member's_sign": {"agree": 6, "disagree": 0}, "on_each_pair's_order": {"agree": 10, "disagree": 1, "too_close_to_tell": 4}, "mean_difference": 15.1, "mean_absolute_difference_as_percent_of_the_mean_size": 16.2, "mean_absolute_difference_in_changes_between_members_as_percent_of_their_mean_size": 30.0}}}]}